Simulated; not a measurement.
{"formula": "Sr5In5Sn", "space_group": "P-6m2", "property": "Bader charges", "method": {"name": "r²SCAN, with Bader's analysis of the density", "program": "our DFT code", "known_error": "In our tests on over 100 crystals, our DFT code's and VASP's mean charges of an element differed by 0.01 e in the median, and by about 0.3 e at most, in perchlorates, where our DFT code's match a calculation with all the electrons."}, "notes": ["Sites are numbered by element in the order of the structure's list, and are given only where an element's atoms differ by 0.05 e or more.", "A Bader charge is not an oxidation state: in a salt it's usually smaller, and in an alloy it also counts how the atoms share the space.", "Our own script averages the atoms' charges, and gives any maximum of the density on a bond between two like atoms of a non-metal or metalloid to those atoms.", "Electrons between the atoms, as in an electride, count as an atom's unless the density has a maximum there.", "The values leave out spin–orbit coupling."], "values": {"mean_charges_e": {"Sr": 1.28, "In": -0.81, "Sn": -2.33}, "charges_of_unlike_sites_e": {"In1": -1.19, "In2": -0.56}, "mean_basin_volumes_Å3": {"Sr": 23.6, "In": 34.8, "Sn": 68.3}}, "structure": {"cell": {"a": 6.077, "c": 11.267}, "sites": [["Sr", "1a", 0, 0, 0], ["Sr", "2h", "1/3", "2/3", 0.3213], ["Sr", "2i", "2/3", "1/3", 0.1889], ["In", "2g", 0, 0, 0.2883], ["In", "3k", 0.8276, 0.1724, 0.5], ["Sn", "1c", "1/3", "2/3", 0]], "relaxed_in": "r²SCAN", "starting_structure": "a guess, made by putting other elements into a structure that a learned potential had relaxed, and scaling its cell"}, "ground_state": {"method": "r²SCAN", "program": "our DFT code", "energy_above_hull_meV_per_atom": 87, "magnetic_order": "none"}, "run_times": {"this_property": ["Our DFT code, r²SCAN single point with Bader charges (11 atoms, 320 k-points): 38 s on 4 vCPUs (AMD EPYC)."]}}